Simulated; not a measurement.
{"property": "nucleation of a metal on a surface: a small cluster, flat against heaped", "metal": "Pd", "atoms": 6, "substrate": "TiN(111), with a full layer of NH in the places of the next N", "series": ["Pd clusters on TiN(111), with a full layer of NH in the places of the next N, by the number of atoms", "Clusters of 6 atoms on TiN(111), with a full layer of NH in the places of the next N, by the metal", "Clusters of 6 Pd atoms, by the substrate"], "slab": "The slab was cut from the bulk crystal, with 7 atomic layers, of which 4 are Ti. The lowest 3 are held at the bulk's places. A held layer of O covers its back. Its cell has 120 atoms. The full, ordered layer is an idealised ending.", "method": "Plane-wave PAW DFT, with a dipole correction, a 3×3 k-mesh and 0.15 eV of Gaussian smearing, from which the energies are extrapolated to none. r²SCAN+rVV10 (cutoff 570 eV) chose the structures. RPBE (510 eV) and PBEsol (510 eV) relaxed those again wherever they give a value, with no wider search. All are on r²SCAN+rVV10's lattice. In the DFT code each final energy had a search for lower electronic states with collinear spins, which doesn't try every magnetic order. There is no spin–orbit, zero-point or thermal term, and no vibrations were calculated. The free atom is in each method's lowest state, which needn't be the real atom's.", "search": "The learned potentials PET-MAD-S v1.6.0 and PET-OMat-S v1.0.0 (with D3) and a third one relaxed 618 random, grown and altered starts, some of them as deep as the lone adatom, and any that split or came within 4.3 Å of its periodic image was dropped. r²SCAN+rVV10 at 450 eV on a 2×2 k-mesh shifted off Γ began to relax 27 of their low structures, and went on with 9, of which 3 had the full settings. A potential also chose some of the relaxations' steps, but every structure here ends on DFT's own forces (at most 0.06 eV/Å, or 0.08 in the other relaxed methods).", "definitions": "A cluster is heaped if an atom sits on top of others, or stands over 1.2 Å above one and clearly further from the slab, so an upright one counts. Any other is called flat, and can be tilted, puckered or even three-dimensional. Either may be a saddle. One under which a bond of the slab has parted counts apart, as reacted. Reactions, alloying and defects weren't searched for. But for their difference, the energies are of the lower of flat and heaped, and a positive binding is a gain.", "known_errors": "This method missed our own marks against measurements. In r²SCAN+rVV10, dimers' binding on metals had a median error of 47% (0.09 eV; always guessing the measured median gives 34%), too strong in 6 of 14, with the right sign in 10 of 11 changes over 0.1 eV. Lone atoms' binding, nearly all on metals, had a median error of 26% (0.53 eV; always guessing the measured median gives 15%), too strong in 21 of 26, with the right sign in 48 of 62 changes over 0.1 eV. Whether the flat cluster of six is the lower gave the observed wetting in 50 of 59 pairs, and wrongly said 'wets' in 9 and 'does not wet' in 0, while guessing that metals alone are wetted gets 50. No nitride, silica or passivated face was among these. A search of twice the effort from another seed, on 25 random pairs of this sort, ended over 0.1 eV lower for 8 of 129 structures and as much higher for 1 (by at most 1.2 eV, or 11% of that one's binding against free atoms). It found 6 forms that the first hadn't, and missed 3. With a denser mesh (and a metal one layer thicker) or a wider sheet, the binding per atom of 12 clusters of four against free atoms moved by at most 0.09 eV (2%). Heaped less flat moved by at most 0.11 eV (10% of its mean size), but for one case whose new search missed the lowest heap, by 2.0 eV.", "doubts": ["Bulk Pd is magnetic in r²SCAN+rVV10 and RPBE, which the real metal isn't.", "Some of these results are doubtful; see the notes after them."], "note": "Its flat form's atoms differ in height by 1.0 Å, so that form isn't a level layer.", "energies_eV": {"heaped less flat, for the whole cluster (positive if flat is lower)": {"r²SCAN+rVV10": -1.58, "PBEsol": -1.69}, "binding per atom, against lone adatoms": {"r²SCAN+rVV10": 1.13, "RPBE": 1.18, "PBEsol": 1.12}, "binding of the last atom, against a lone adatom": {"r²SCAN+rVV10": 1.65, "RPBE": 1.71, "PBEsol": 1.76}, "energy per atom over the bulk metal": {"r²SCAN+rVV10": 1.81, "RPBE": 1.39, "PBEsol": 1.74}, "binding per atom, against free atoms": {"r²SCAN+rVV10": 2.63, "RPBE": 1.71, "PBEsol": 2.7}, "binding against two clusters, of 4 and 2 atoms": {"r²SCAN+rVV10": 2.56, "RPBE": 2.24, "PBEsol": 2.59}, "binding against two clusters, of 3 and 3 atoms": {"r²SCAN+rVV10": 2.94, "RPBE": 2.23, "PBEsol": 3.16}}, "agreement_on_the_sign": {"heaped less flat, for the whole cluster (positive if flat is lower)": "all 2 methods agree", "binding per atom, against lone adatoms": "all 3 methods agree"}, "changes_of_form": ["In RPBE the flat cluster became heaped."], "structures_in_r²SCAN+rVV10": {"surface_cell_ang": [[10.35, 0.0], [-5.17, 8.96]], "flat": {"shape": "three-dimensional", "raised_atoms": 0, "distances_between_neighbours_ang": [2.56, 2.56, 2.56, 2.71, 2.71, 2.71, 2.75, 2.75, 2.75], "each_atom's_nearest_in_the_slab_ang": ["H 2.07, N 2.20, H 2.21, N 2.47", "H 2.06", "H 2.07", "H 2.07, N 2.20, H 2.21, N 2.46", "H 2.06", "H 2.07, N 2.20, H 2.21, N 2.48"], "heights_over_the_clean_slab's_highest_atom_but_H_ang": [1.77, 2.81, 2.82, 1.77, 2.82, 1.78], "largest_move_of_a_slab_atom_but_H_ang": 0.09, "bader_charge_e": 0.01, "atoms'_Hirshfeld_moments_muB": [0.1, 0.3, 0.3, 0.1, 0.3, 0.1], "moment_of_the_cell_muB": 1.1, "work_function_eV": 4.42, "binding_within_the_cluster_lifted_off_and_frozen_eV": 10.38, "binding_of_that_frozen_cluster_to_the_slab_eV": 3.83, "distance_to_its_periodic_image_ang": 5.8, "atoms_from_its_middle_ang": ["Pd -2.86 -0.52 -0.52", "Pd -0.48 -1.40 0.52", "Pd -0.98 1.11 0.52", "Pd 0.98 2.74 -0.53", "Pd 1.45 0.29 0.53", "Pd 1.89 -2.22 -0.52"], "nearest_slab_atoms_ang": ["H 0.27 -1.27 -1.40", "H 0.96 0.86 -1.40", "H -1.22 0.39 -1.40", "N 0.84 -1.46 -2.30", "N -1.67 -0.01 -2.30", "N 0.84 1.44 -2.30", "H 0.85 4.82 -1.27", "H -4.59 -1.69 -1.27", "H 3.75 -3.15 -1.27", "N 0.84 4.50 -2.25", "N -4.32 -1.54 -2.25", "N 3.49 -2.99 -2.25", "H -1.60 2.86 -1.30", "H -4.30 1.53 -1.26", "H -1.68 -2.84 -1.30", "H 3.48 2.95 -1.26", "H 3.30 -0.05 -1.30", "H 0.82 -4.50 -1.26", "Ti 1.72 2.97 -3.28", "Ti -3.43 -0.01 -3.28", "Ti 1.72 -2.98 -3.28", "N -4.31 1.50 -2.28", "N 3.47 2.97 -2.28", "N 0.85 -4.50 -2.28", "N 3.46 0.00 -2.32", "N -1.73 2.98 -2.32", "N -1.72 -3.00 -2.32"]}, "heaped": {"shape": "three-dimensional", "raised_atoms": 3, "distances_between_neighbours_ang": [2.55, 2.55, 2.55, 2.55, 2.55, 2.55, 2.67, 2.67, 2.67], "each_atom's_nearest_in_the_slab_ang": ["H 2.13, H 2.18, H 2.18, N 2.31, N 2.31", "H 2.13, H 2.19, H 2.19, N 2.31, N 2.31", "H 2.13, H 2.18, H 2.18, N 2.31, N 2.31", "H 2.97, H 3.22, H 3.23", "H 2.97, H 3.22, H 3.23", "H 2.97, H 3.22, H 3.22"], "heights_over_the_clean_slab's_highest_atom_but_H_ang": [1.68, 1.68, 1.68, 3.48, 3.48, 3.48], "largest_move_of_a_slab_atom_but_H_ang": 0.1, "bader_charge_e": 0.12, "atoms'_Hirshfeld_moments_muB": [0.1, -0.1, 0.1, 0.0, 0.0, 0.1], "moment_of_the_cell_muB": 0.0, "work_function_eV": 4.08, "binding_within_the_cluster_lifted_off_and_frozen_eV": 11.86, "binding_of_that_frozen_cluster_to_the_slab_eV": 3.92, "distance_to_its_periodic_image_ang": 7.0, "atoms_from_its_middle_ang": ["Pd -2.00 0.00 -0.90", "Pd 1.00 1.73 -0.90", "Pd 1.00 -1.73 -0.90", "Pd 1.54 0.00 0.90", "Pd -0.77 1.33 0.90", "Pd -0.77 -1.33 0.90"], "nearest_slab_atoms_ang": ["H 0.00 0.00 -1.64", "H -2.71 -1.94 -1.60", "H -0.33 -3.32 -1.60", "H 3.04 -1.37 -1.60", "H -2.71 1.94 -1.60", "H -0.32 3.32 -1.60", "H 3.04 1.38 -1.60", "N -2.62 -1.51 -2.53", "N 0.00 -3.02 -2.53", "N -2.62 1.51 -2.53", "N 2.62 -1.51 -2.53", "N 2.62 1.52 -2.53", "N 0.00 3.03 -2.53", "N 0.00 0.00 -2.68", "Ti 0.88 1.52 -3.60", "Ti -1.75 0.00 -3.60", "Ti 0.88 -1.51 -3.60", "H -5.09 0.00 -1.57", "H 2.55 -4.40 -1.57", "H 2.54 4.41 -1.57"]}}, "lone_adatom": {"binding_against_the_free_atom_eV": {"r²SCAN+rVV10": 1.5, "RPBE": 0.53, "PBEsol": 1.58}, "in_r²SCAN+rVV10": {"each_atom's_nearest_in_the_slab_ang": ["H 2.18, H 2.21, H 2.24, N 2.34, N 2.41, N 2.49, Ti 2.62"], "heights_over_the_clean_slab's_highest_atom_but_H_ang": [1.66], "largest_move_of_a_slab_atom_but_H_ang": 0.11, "bader_charge_e": 0.07, "atoms'_Hirshfeld_moments_muB": [0.0], "moment_of_the_cell_muB": 0.0, "work_function_eV": 2.77}}, "free_atom's_unpaired_electrons": {"r²SCAN+rVV10": 0.0, "RPBE": 0.0, "PBEsol": 0.0}, "bulk_metal_cohesive_energy_eV": {"r²SCAN+rVV10": 4.44, "RPBE": 3.09, "PBEsol": 4.44}, "clean_slab_in_r²SCAN+rVV10": {"work_function_eV": 2.51}, "other_runs": "Those of the lone adatom, the clean slab and the other references are in this pair's record of two atoms, and each smaller cluster's in its own.", "notes_on_the_results": {"doubts": ["The lone adatom is only metastable. A separate search found one that stretches or opens a bond of the surface, and is more strongly bound by 0.23 eV in r²SCAN+rVV10 (13% of its binding) and 0.27 eV in RPBE (34% of its binding).", "The program questioned the state or energy of the flat cluster in RPBE (unconfirmed_state)."]}, "run_times": ["relaxations with a learned potential, and not DFT, 5 runs (126 atoms): 3 to 53 s each on one shared H100.", "search for a cluster's structures on the learned potential PET-MAD-S v1.6.0 (126 atoms): 710 s on 8 vCPUs (AMD EPYC).", "search for a cluster's structures on the learned potential PET-OMat-S v1.0.0 (126 atoms): 810 s on 8 vCPUs (AMD EPYC).", "r²SCAN+rVV10 points of a first look at a cluster, in the DFT code, 7 runs (126 atoms): 127 to 228 s each on 8 vCPUs (AMD EPYC 9755, Intel Xeon).", "r²SCAN+rVV10 points of a first look at a cluster (first steps chosen on PET-MAD-S v1.6.0, corrected to them), in the DFT code, 10 runs (126 atoms): 102 to 324 s each on 8 vCPUs (AMD EPYC, AMD EPYC 9755, Intel Xeon).", "r²SCAN+rVV10 points of a first look at a cluster (first steps chosen on PET-OMat-S v1.0.0, corrected to them), in the DFT code, 10 runs (126 atoms): 133 to 394 s each on 8 vCPUs (AMD EPYC, AMD EPYC 9755, Intel Xeon).", "r²SCAN+rVV10 points that relax a cluster (first steps chosen on PET-OMat-S v1.0.0, corrected to them), in the DFT code (126 atoms): 309 s on 8 vCPUs (AMD EPYC 9755).", "r²SCAN+rVV10 points that relax a cluster (first steps chosen on PET-MAD-S v1.6.0, corrected to them), in the DFT code, 3 runs (126 atoms): 100 to 321 s each on 8 vCPUs (AMD EPYC 9755, Intel Xeon).", "r²SCAN+rVV10 points that relax a cluster, with the search for lower states, in the DFT code, 2 runs (126 atoms): 3,756 to 6,299 s each on 32 vCPUs (AMD EPYC 9755, Intel Xeon).", "r²SCAN+rVV10 points that relax a cluster, with the search for lower states (first steps chosen on PET-MAD-S v1.6.0, corrected to them), in the DFT code (126 atoms): 3,588 s on 32 vCPUs (AMD EPYC 9755).", "search for a cluster's structures at the lone adatom's depth, on the learned potential PET-MAD-S v1.6.0 (126 atoms): 216 s on 16 vCPUs (AMD EPYC).", "search for a cluster's structures at the lone adatom's depth, on the learned potential PET-OMat-S v1.0.0 (126 atoms): 270 s on 16 vCPUs (AMD EPYC).", "RPBE points that relax a cluster, with the search for lower states, in the DFT code, 2 runs (126 atoms): 972 to 1,476 s each on 32 vCPUs (AMD EPYC 9755, Intel Xeon).", "PBEsol points that relax a cluster, with the search for lower states, in the DFT code (126 atoms): 1,018 s on 32 vCPUs (Intel Xeon).", "r²SCAN+rVV10 single points of a cluster lifted off its slab, with the search for lower states, in the DFT code, 2 runs (6 atoms): 555 to 696 s each on 8 vCPUs (AMD EPYC 9755).", "RPBE points that relax a cluster, with the search for lower states (first steps chosen on PET-MAD-S v1.6.0, corrected to them), in the DFT code (126 atoms): 2,612 s on 32 vCPUs (AMD EPYC 9755).", "PBEsol points that relax a cluster, with the search for lower states (first steps chosen on PET-MAD-S v1.6.0, corrected to them), in the DFT code (126 atoms): 846 s on 32 vCPUs (AMD EPYC 9755)."]}